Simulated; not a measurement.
{"series": "Thermal ALD from Rh(C2H4)2Cp and NH3", "what_changes": "the film or its face", "about": "These values are gathered from the members' own records, and the series may have further members that aren't given here. A pair of members is compared in the methods that have both. The methods disagree on it if two put it in opposite orders, each by more than any stated margin, and it's otherwise too close to tell if one is within that margin. Signs are counted likewise. A percentage is null where the mean size is within the margin. Agreement between methods doesn't show that they're right.", "quantities": [{"quantity": "the lowest temperature at which the film grows, limited or not, in K", "methods_and_checks": ["Our own mean-field simulations of thermal ALD on one face of the film, every 25 °C from 50 to 650 °C, with rate constants from plane-wave DFT: rev-vdW-DF2's structures and vibrations, and each functional's single points. Doses are 10 Pa of the precursor for 2 s and 100 Pa of each co-reactant for 10 s. optB88-vdW is close kin to rev-vdW-DF2, and RPBE has no dispersion, which can give a molecule a false barrier to landing. The model has only the film's own surface and buries free carbon only where a quantity says so, so it can miss the decomposition that ends a real window. It assumes that by-products never return, so that an uphill cycle can run, that a dose of Si or B limits itself, and that just one layer of a compound film can react in a cycle, and mixes freely. It also assumes that H and a co-reactant's own species don't crowd the precursor's, though in DFT's layers they do. Many windows rest on that, so a note gives rev-vdW-DF2's value with shared crowding where it differs. Each cycle has its own list of steps, whose choice can change a carbon-bearing precursor's growth hundreds of times, and decide whether there is any. A full layer can jam, since a step's products need their whole size in it, which can give a false lack of growth. Growth can be very sensitive to those sizes: making one residue 7% smaller cut one cycle's a hundredfold, and giving fragments that differ only in H their own sizes, in place of one, moved some onsets by over 200 K, in several functionals alike. Growth counts as the film's where it's near its composition, the precursor doesn't go on depositing with its residues, and no one foreign solid stays favoured, with over one atom a nm² of its foreign elements on the face, through all the doses (in unlimited growth, the precursor's) of the last cycle, or of most of the last ones where they swing. One usually is after some dose, so a real film may be impure. Growth doesn't count as self-limited where a longer dose of the precursor, or of a co-reactant with Al or Zn, was found to raise the deposit steeply, to several layers. All four functionals put every checked deposition from a halide, a carbonyl or RuO4 too far uphill, by about half of its enthalpy's mean size, so a lack of growth, or etching, may be false even where they agree. This model missed our pass mark against published processes (70% of each outcome right, and temperatures within 50 K, better than guessing their median and 75% in order). So did an earlier version, whose cases guided its changes. It ran at its own doses, on flat faces, and is fitted to no case, but wasn't built blind to any. Growth counted, self-limited or not, at any temperature that the paper tried, unless one foreign solid stayed favoured. The figures are rev-vdW-DF2's. Its new cases are too few for a pass. Of 6 processes that grew the metal, it grew it in 3, but all of those are just old cases with one more dose. In 6 that grew an oxide or a nitride, it grew no metal, but nothing else either. For 7 precursors, its temperatures of decomposition were a mean 219 K from the published ones (42% of the absolute temperature; +162 K with its sign), or 120 K (23%; +40 K) if their carbon can become graphite, against 85 K for guessing their median. Many of the published ones are only upper bounds, and one is disputed. On the old cases, which are no test of the changes, it grew the metal in 19 of the 24 that did (RPBE in 4, and rev-vdW-DF2 in 2 if every adsorbate crowds every other), and wrongly in 3 of the 11 that didn't. It was off by 78 K (16%; +58 K) in 18 lowest reported temperatures of growth, against 47 K for guessing, and by 267 K (50%; +255 K) in 8 of decomposition, or 126 K (24%; +37 K) with graphite, against 86 K. Temperatures outside 50 to 650 °C count as those ends, and without graphite 9 of the 15 precursors didn't decompose below 650 °C. Most of the processes that grew the metal burn the ligands of Ru, Rh or Ir, and none confirms the model's growth from a chloride, or of a silicide or an aluminide. The model also missed our pass mark on published processes for Co, Cu, Ni, Pt, W and four nitrides, with no silicide or aluminide among them. They were listed beforehand, but the model was then changed after runs on closely related cycles, and a few weren't calculated. In rev-vdW-DF2 it grew the metal in 13 of 15 that did (7 if every adsorbate crowds every other, and 4 in RPBE), though two of those were only a Cu precursor's own decomposition. The count stayed at 13 until more of nitrogen's steps were added, which made it 14, but that came after these results had been seen, so the gain is no test. It grew the metal in just 2 of 12 more that had been set aside as poorer tests. It grew a conducting nitride in 2 of 10 that did, and only from 450 °C. Of 28 that gave an oxide, another nitride or nothing, it wrongly grew the conductor in 11 (4 with that crowding), and nothing in 14. With O₂ or O₃ as the only co-reactant, all 12 processes of Co, Cu, Ni and W really gave oxides, but it gave the metal in 7. It was off by a mean 122 K (23% of the absolute temperature; +89 K with its sign) in 11 lowest reported temperatures of growth, most of all on the nitrides, against 79 K for guessing their median. In 11 temperatures of decomposition, many only bounds and none on Cu or Ni, it was off by 264 K (51%; +264 K), or 135 K (26%; +84 K) with graphite, against 66 K. Those figures count as 650 °C the 2 that didn't grow below that, and the 7 that didn't decompose (1 with graphite)."], "members": [{"member": "Rh(100)", "note": "With shared crowding, none. The cycles already deposit from 698 K in rev-vdW-DF2 (solid C), 723 K in r²SCAN+rVV10 (solid C), 723 K in optB88-vdW (solid C) and 823 K in RPBE (solid C), and only the favouring of that solid keeps this from counting. How much of it would form wasn't calculated. As the precursor lands, a ligand already lets go of much of its hold on the metal, so its binding includes that, and its first barriers aren't those of the whole molecule. Whether a search finds such a form is partly chance, and can make similar precursors' binding differ by over 2 eV. The precursor's carbon has no sink in the model's main runs, so any that stays shuts the face, and limits the growth by assumption. A lack of deposition by the precursor alone, or a window's upper end, is therefore no sign that it's stable. In the other limit, if its carbon can also become graphite with no barrier, which may be too easy, the precursor alone first goes on depositing at 225 °C in rev-vdW-DF2. Only bare C atoms and chains become graphite, so any other fragments can jam the face, and delay that by over 100 K. Near or below the simulated amounts of C* and N*, DFT's layers rebuild the face or react, so their saturation is unsure, and a real face may go on reacting.", "rev-vdW-DF2": 773.0, "r²SCAN+rVV10": 773.0, "optB88-vdW": 798.0, "RPBE": 848.0}, {"member": "Rh(111)", "note": "None up to 923 K in RPBE. With shared crowding, none. The cycles already deposit from 623 K in rev-vdW-DF2 (solid C), and only the favouring of that solid keeps this from counting. How much of it would form wasn't calculated. At 400 °C rev-vdW-DF2 favours solid C after Rh(C2H4)2Cp, by 0.85 eV an atom. The model keeps such atoms on top, for another dose to remove, so a real film may be less pure, or that solid. The precursor's carbon has no sink in the model's main runs, so any that stays shuts the face, and limits the growth by assumption. A lack of deposition by the precursor alone, or a window's upper end, is therefore no sign that it's stable. In the other limit, if its carbon can also become graphite with no barrier, which may be too easy, the precursor alone first goes on depositing at 350 °C in rev-vdW-DF2. Only bare C atoms and chains become graphite, so any other fragments can jam the face, and delay that by over 100 K. At 350 °C in rev-vdW-DF2 the cycles don't settle, but swing, and their mean is given. Such swings need the model's uniform layer, and may not be real.", "rev-vdW-DF2": 648.0, "r²SCAN+rVV10": 673.0, "optB88-vdW": 648.0}, {"member": "Rh(211)", "note": "With shared crowding, 923 K. The cycles already deposit from 598 K in rev-vdW-DF2 (solid C), 623 K in r²SCAN+rVV10 (solid C), 598 K in optB88-vdW (solid C) and 548 K in RPBE (solid C), and only the favouring of that solid keeps this from counting. How much of it would form wasn't calculated. At 375 °C rev-vdW-DF2 favours solid C after Rh(C2H4)2Cp, by 0.98 eV an atom. The model keeps such atoms on top, for another dose to remove, so a real film may be less pure, or that solid. In the model all sites are alike, and each fragment and top has the best place that was found, so on this face every site can act as the step's edge, and the terraces have no paths of their own. As the precursor lands, a ligand already lets go of much of its hold on the metal, so its binding includes that, and its first barriers aren't those of the whole molecule. Whether a search finds such a form is partly chance, and can make similar precursors' binding differ by over 2 eV. The precursor's carbon has no sink in the model's main runs, so any that stays shuts the face, and limits the growth by assumption. A lack of deposition by the precursor alone, or a window's upper end, is therefore no sign that it's stable. In the other limit, if its carbon can also become graphite with no barrier, which may be too easy, the precursor alone first goes on depositing at 325 °C in rev-vdW-DF2. Only bare C atoms and chains become graphite, so any other fragments can jam the face, and delay that by over 100 K. At 325 °C in optB88-vdW the cycles don't settle, but swing, and their mean is given. Such swings need the model's uniform layer, and may not be real.", "rev-vdW-DF2": 623.0, "r²SCAN+rVV10": 673.0, "optB88-vdW": 623.0, "RPBE": 573.0}], "agreement": {"margin": 25.0, "all methods but RPBE": {"on_each_member's_sign": {"agree": 3, "disagree": 0}, "on_each_pair's_order": {"agree": 2, "disagree": 0, "too_close_to_tell": 1}}, "all methods": {"on_each_member's_sign": {"agree": 3, "disagree": 0}, "on_each_pair's_order": {"agree": 2, "disagree": 0, "too_close_to_tell": 1}}, "r²SCAN+rVV10 against rev-vdW-DF2": {"on_each_member's_sign": {"agree": 3, "disagree": 0}, "on_each_pair's_order": {"agree": 2, "disagree": 0, "too_close_to_tell": 1}, "mean_difference": 25.0, "mean_absolute_difference_as_percent_of_the_mean_size": 3.7, "mean_absolute_difference_in_changes_between_members_as_percent_of_their_mean_size": 33.3}, "optB88-vdW against rev-vdW-DF2": {"on_each_member's_sign": {"agree": 3, "disagree": 0}, "on_each_pair's_order": {"agree": 2, "disagree": 0, "too_close_to_tell": 1}, "mean_difference": 8.33, "mean_absolute_difference_as_percent_of_the_mean_size": 1.2, "mean_absolute_difference_in_changes_between_members_as_percent_of_their_mean_size": 16.7}, "RPBE against rev-vdW-DF2": {"on_each_member's_sign": {"agree": 2, "disagree": 0}, "on_each_pair's_order": {"agree": 1, "disagree": 0}, "mean_difference": 12.5, "mean_absolute_difference_as_percent_of_the_mean_size": 9.0, "mean_absolute_difference_in_changes_between_members_as_percent_of_their_mean_size": 83.3}}}, {"quantity": "the lowest temperature at which one dose of the precursor by itself leaves a C atom a nm² in broken ligands, in K", "methods_and_checks": ["Our own mean-field simulations of thermal ALD on one face of the film, every 25 °C from 50 to 650 °C, with rate constants from plane-wave DFT: rev-vdW-DF2's structures and vibrations, and each functional's single points. Doses are 10 Pa of the precursor for 2 s and 100 Pa of each co-reactant for 10 s. optB88-vdW is close kin to rev-vdW-DF2, and RPBE has no dispersion, which can give a molecule a false barrier to landing. The model has only the film's own surface and buries free carbon only where a quantity says so, so it can miss the decomposition that ends a real window. It assumes that by-products never return, so that an uphill cycle can run, that a dose of Si or B limits itself, and that just one layer of a compound film can react in a cycle, and mixes freely. It also assumes that H and a co-reactant's own species don't crowd the precursor's, though in DFT's layers they do. Many windows rest on that, so a note gives rev-vdW-DF2's value with shared crowding where it differs. Each cycle has its own list of steps, whose choice can change a carbon-bearing precursor's growth hundreds of times, and decide whether there is any. A full layer can jam, since a step's products need their whole size in it, which can give a false lack of growth. Growth can be very sensitive to those sizes: making one residue 7% smaller cut one cycle's a hundredfold, and giving fragments that differ only in H their own sizes, in place of one, moved some onsets by over 200 K, in several functionals alike. Growth counts as the film's where it's near its composition, the precursor doesn't go on depositing with its residues, and no one foreign solid stays favoured, with over one atom a nm² of its foreign elements on the face, through all the doses (in unlimited growth, the precursor's) of the last cycle, or of most of the last ones where they swing. One usually is after some dose, so a real film may be impure. Growth doesn't count as self-limited where a longer dose of the precursor, or of a co-reactant with Al or Zn, was found to raise the deposit steeply, to several layers. All four functionals put every checked deposition from a halide, a carbonyl or RuO4 too far uphill, by about half of its enthalpy's mean size, so a lack of growth, or etching, may be false even where they agree. This model missed our pass mark against published processes (70% of each outcome right, and temperatures within 50 K, better than guessing their median and 75% in order). So did an earlier version, whose cases guided its changes. It ran at its own doses, on flat faces, and is fitted to no case, but wasn't built blind to any. Growth counted, self-limited or not, at any temperature that the paper tried, unless one foreign solid stayed favoured. The figures are rev-vdW-DF2's. Its new cases are too few for a pass. Of 6 processes that grew the metal, it grew it in 3, but all of those are just old cases with one more dose. In 6 that grew an oxide or a nitride, it grew no metal, but nothing else either. For 7 precursors, its temperatures of decomposition were a mean 219 K from the published ones (42% of the absolute temperature; +162 K with its sign), or 120 K (23%; +40 K) if their carbon can become graphite, against 85 K for guessing their median. Many of the published ones are only upper bounds, and one is disputed. On the old cases, which are no test of the changes, it grew the metal in 19 of the 24 that did (RPBE in 4, and rev-vdW-DF2 in 2 if every adsorbate crowds every other), and wrongly in 3 of the 11 that didn't. It was off by 78 K (16%; +58 K) in 18 lowest reported temperatures of growth, against 47 K for guessing, and by 267 K (50%; +255 K) in 8 of decomposition, or 126 K (24%; +37 K) with graphite, against 86 K. Temperatures outside 50 to 650 °C count as those ends, and without graphite 9 of the 15 precursors didn't decompose below 650 °C. Most of the processes that grew the metal burn the ligands of Ru, Rh or Ir, and none confirms the model's growth from a chloride, or of a silicide or an aluminide. The model also missed our pass mark on published processes for Co, Cu, Ni, Pt, W and four nitrides, with no silicide or aluminide among them. They were listed beforehand, but the model was then changed after runs on closely related cycles, and a few weren't calculated. In rev-vdW-DF2 it grew the metal in 13 of 15 that did (7 if every adsorbate crowds every other, and 4 in RPBE), though two of those were only a Cu precursor's own decomposition. The count stayed at 13 until more of nitrogen's steps were added, which made it 14, but that came after these results had been seen, so the gain is no test. It grew the metal in just 2 of 12 more that had been set aside as poorer tests. It grew a conducting nitride in 2 of 10 that did, and only from 450 °C. Of 28 that gave an oxide, another nitride or nothing, it wrongly grew the conductor in 11 (4 with that crowding), and nothing in 14. With O₂ or O₃ as the only co-reactant, all 12 processes of Co, Cu, Ni and W really gave oxides, but it gave the metal in 7. It was off by a mean 122 K (23% of the absolute temperature; +89 K with its sign) in 11 lowest reported temperatures of growth, most of all on the nitrides, against 79 K for guessing their median. In 11 temperatures of decomposition, many only bounds and none on Cu or Ni, it was off by 264 K (51%; +264 K), or 135 K (26%; +84 K) with graphite, against 66 K. Those figures count as 650 °C the 2 that didn't grow below that, and the 7 that didn't decompose (1 with graphite)."], "members": [{"member": "Rh(100)", "note": "Perhaps lower in rev-vdW-DF2, r²SCAN+rVV10 and optB88-vdW. As the precursor lands, a ligand already lets go of much of its hold on the metal, so its binding includes that, and its first barriers aren't those of the whole molecule. Whether a search finds such a form is partly chance, and can make similar precursors' binding differ by over 2 eV. The precursor's carbon has no sink in the model's main runs, so any that stays shuts the face, and limits the growth by assumption. A lack of deposition by the precursor alone, or a window's upper end, is therefore no sign that it's stable. In the other limit, if its carbon can also become graphite with no barrier, which may be too easy, the precursor alone first goes on depositing at 225 °C in rev-vdW-DF2. Only bare C atoms and chains become graphite, so any other fragments can jam the face, and delay that by over 100 K. Near or below the simulated amounts of C*, DFT's layers rebuild the face or react, so their saturation is unsure, and a real face may go on reacting.", "rev-vdW-DF2": 323.0, "r²SCAN+rVV10": 323.0, "optB88-vdW": 323.0, "RPBE": 373.0}, {"member": "Rh(111)", "note": "None up to 923 K in RPBE. Perhaps lower in rev-vdW-DF2, r²SCAN+rVV10 and optB88-vdW. The precursor's carbon has no sink in the model's main runs, so any that stays shuts the face, and limits the growth by assumption. A lack of deposition by the precursor alone, or a window's upper end, is therefore no sign that it's stable. In the other limit, if its carbon can also become graphite with no barrier, which may be too easy, the precursor alone first goes on depositing at 350 °C in rev-vdW-DF2. Only bare C atoms and chains become graphite, so any other fragments can jam the face, and delay that by over 100 K.", "rev-vdW-DF2": 323.0, "r²SCAN+rVV10": 323.0, "optB88-vdW": 323.0}, {"member": "Rh(211)", "note": "Perhaps lower in rev-vdW-DF2, r²SCAN+rVV10, optB88-vdW and RPBE. In the model all sites are alike, and each fragment and top has the best place that was found, so on this face every site can act as the step's edge, and the terraces have no paths of their own. As the precursor lands, a ligand already lets go of much of its hold on the metal, so its binding includes that, and its first barriers aren't those of the whole molecule. Whether a search finds such a form is partly chance, and can make similar precursors' binding differ by over 2 eV. The precursor's carbon has no sink in the model's main runs, so any that stays shuts the face, and limits the growth by assumption. A lack of deposition by the precursor alone, or a window's upper end, is therefore no sign that it's stable. In the other limit, if its carbon can also become graphite with no barrier, which may be too easy, the precursor alone first goes on depositing at 325 °C in rev-vdW-DF2. Only bare C atoms and chains become graphite, so any other fragments can jam the face, and delay that by over 100 K.", "rev-vdW-DF2": 323.0, "r²SCAN+rVV10": 323.0, "optB88-vdW": 323.0, "RPBE": 323.0}], "agreement": {"margin": 25.0, "all methods but RPBE": {"on_each_member's_sign": {"agree": 3, "disagree": 0}, "on_each_pair's_order": {"agree": 0, "disagree": 0, "too_close_to_tell": 3}}, "all methods": {"on_each_member's_sign": {"agree": 3, "disagree": 0}, "on_each_pair's_order": {"agree": 0, "disagree": 0, "too_close_to_tell": 3}}, "r²SCAN+rVV10 against rev-vdW-DF2": {"on_each_member's_sign": {"agree": 3, "disagree": 0}, "on_each_pair's_order": {"agree": 0, "disagree": 0, "too_close_to_tell": 3}, "mean_difference": 0.0, "mean_absolute_difference_as_percent_of_the_mean_size": 0.0, "mean_absolute_difference_in_changes_between_members_as_percent_of_their_mean_size": null}, "optB88-vdW against rev-vdW-DF2": {"on_each_member's_sign": {"agree": 3, "disagree": 0}, "on_each_pair's_order": {"agree": 0, "disagree": 0, "too_close_to_tell": 3}, "mean_difference": 0.0, "mean_absolute_difference_as_percent_of_the_mean_size": 0.0, "mean_absolute_difference_in_changes_between_members_as_percent_of_their_mean_size": null}, "RPBE against rev-vdW-DF2": {"on_each_member's_sign": {"agree": 2, "disagree": 0}, "on_each_pair's_order": {"agree": 0, "disagree": 0, "too_close_to_tell": 1}, "mean_difference": 25.0, "mean_absolute_difference_as_percent_of_the_mean_size": 7.7, "mean_absolute_difference_in_changes_between_members_as_percent_of_their_mean_size": null}}}, {"quantity": "the lowest temperature at which the precursor by itself goes on depositing if its carbon can also become graphite with no barrier, in K", "methods_and_checks": ["Our own mean-field simulations of thermal ALD on one face of the film, every 25 °C from 50 to 650 °C, with rate constants from plane-wave DFT: rev-vdW-DF2's structures and vibrations, and each functional's single points. Doses are 10 Pa of the precursor for 2 s and 100 Pa of each co-reactant for 10 s. optB88-vdW is close kin to rev-vdW-DF2, and RPBE has no dispersion, which can give a molecule a false barrier to landing. The model has only the film's own surface and buries free carbon only where a quantity says so, so it can miss the decomposition that ends a real window. It assumes that by-products never return, so that an uphill cycle can run, that a dose of Si or B limits itself, and that just one layer of a compound film can react in a cycle, and mixes freely. It also assumes that H and a co-reactant's own species don't crowd the precursor's, though in DFT's layers they do. Many windows rest on that, so a note gives rev-vdW-DF2's value with shared crowding where it differs. Each cycle has its own list of steps, whose choice can change a carbon-bearing precursor's growth hundreds of times, and decide whether there is any. A full layer can jam, since a step's products need their whole size in it, which can give a false lack of growth. Growth can be very sensitive to those sizes: making one residue 7% smaller cut one cycle's a hundredfold, and giving fragments that differ only in H their own sizes, in place of one, moved some onsets by over 200 K, in several functionals alike. Growth counts as the film's where it's near its composition, the precursor doesn't go on depositing with its residues, and no one foreign solid stays favoured, with over one atom a nm² of its foreign elements on the face, through all the doses (in unlimited growth, the precursor's) of the last cycle, or of most of the last ones where they swing. One usually is after some dose, so a real film may be impure. Growth doesn't count as self-limited where a longer dose of the precursor, or of a co-reactant with Al or Zn, was found to raise the deposit steeply, to several layers. All four functionals put every checked deposition from a halide, a carbonyl or RuO4 too far uphill, by about half of its enthalpy's mean size, so a lack of growth, or etching, may be false even where they agree. This model missed our pass mark against published processes (70% of each outcome right, and temperatures within 50 K, better than guessing their median and 75% in order). So did an earlier version, whose cases guided its changes. It ran at its own doses, on flat faces, and is fitted to no case, but wasn't built blind to any. Growth counted, self-limited or not, at any temperature that the paper tried, unless one foreign solid stayed favoured. The figures are rev-vdW-DF2's. Its new cases are too few for a pass. Of 6 processes that grew the metal, it grew it in 3, but all of those are just old cases with one more dose. In 6 that grew an oxide or a nitride, it grew no metal, but nothing else either. For 7 precursors, its temperatures of decomposition were a mean 219 K from the published ones (42% of the absolute temperature; +162 K with its sign), or 120 K (23%; +40 K) if their carbon can become graphite, against 85 K for guessing their median. Many of the published ones are only upper bounds, and one is disputed. On the old cases, which are no test of the changes, it grew the metal in 19 of the 24 that did (RPBE in 4, and rev-vdW-DF2 in 2 if every adsorbate crowds every other), and wrongly in 3 of the 11 that didn't. It was off by 78 K (16%; +58 K) in 18 lowest reported temperatures of growth, against 47 K for guessing, and by 267 K (50%; +255 K) in 8 of decomposition, or 126 K (24%; +37 K) with graphite, against 86 K. Temperatures outside 50 to 650 °C count as those ends, and without graphite 9 of the 15 precursors didn't decompose below 650 °C. Most of the processes that grew the metal burn the ligands of Ru, Rh or Ir, and none confirms the model's growth from a chloride, or of a silicide or an aluminide. The model also missed our pass mark on published processes for Co, Cu, Ni, Pt, W and four nitrides, with no silicide or aluminide among them. They were listed beforehand, but the model was then changed after runs on closely related cycles, and a few weren't calculated. In rev-vdW-DF2 it grew the metal in 13 of 15 that did (7 if every adsorbate crowds every other, and 4 in RPBE), though two of those were only a Cu precursor's own decomposition. The count stayed at 13 until more of nitrogen's steps were added, which made it 14, but that came after these results had been seen, so the gain is no test. It grew the metal in just 2 of 12 more that had been set aside as poorer tests. It grew a conducting nitride in 2 of 10 that did, and only from 450 °C. Of 28 that gave an oxide, another nitride or nothing, it wrongly grew the conductor in 11 (4 with that crowding), and nothing in 14. With O₂ or O₃ as the only co-reactant, all 12 processes of Co, Cu, Ni and W really gave oxides, but it gave the metal in 7. It was off by a mean 122 K (23% of the absolute temperature; +89 K with its sign) in 11 lowest reported temperatures of growth, most of all on the nitrides, against 79 K for guessing their median. In 11 temperatures of decomposition, many only bounds and none on Cu or Ni, it was off by 264 K (51%; +264 K), or 135 K (26%; +84 K) with graphite, against 66 K. Those figures count as 650 °C the 2 that didn't grow below that, and the 7 that didn't decompose (1 with graphite)."], "members": [{"member": "Rh(100)", "note": "With shared crowding, 473 K. As the precursor lands, a ligand already lets go of much of its hold on the metal, so its binding includes that, and its first barriers aren't those of the whole molecule. Whether a search finds such a form is partly chance, and can make similar precursors' binding differ by over 2 eV. The precursor's carbon has no sink in the model's main runs, so any that stays shuts the face, and limits the growth by assumption. A lack of deposition by the precursor alone, or a window's upper end, is therefore no sign that it's stable. In the other limit, if its carbon can also become graphite with no barrier, which may be too easy, the precursor alone first goes on depositing at 225 °C in rev-vdW-DF2. Only bare C atoms and chains become graphite, so any other fragments can jam the face, and delay that by over 100 K. Near or below the simulated amounts of C*, DFT's layers rebuild the face or react, so their saturation is unsure, and a real face may go on reacting.", "rev-vdW-DF2": 498.0, "r²SCAN+rVV10": 523.0, "optB88-vdW": 448.0, "RPBE": 473.0}, {"member": "Rh(111)", "note": "No temperature can be given in RPBE. The precursor's carbon has no sink in the model's main runs, so any that stays shuts the face, and limits the growth by assumption. A lack of deposition by the precursor alone, or a window's upper end, is therefore no sign that it's stable. In the other limit, if its carbon can also become graphite with no barrier, which may be too easy, the precursor alone first goes on depositing at 350 °C in rev-vdW-DF2. Only bare C atoms and chains become graphite, so any other fragments can jam the face, and delay that by over 100 K.", "rev-vdW-DF2": 623.0, "r²SCAN+rVV10": 648.0, "optB88-vdW": 648.0}, {"member": "Rh(211)", "note": "With shared crowding, 473 K. In the model all sites are alike, and each fragment and top has the best place that was found, so on this face every site can act as the step's edge, and the terraces have no paths of their own. As the precursor lands, a ligand already lets go of much of its hold on the metal, so its binding includes that, and its first barriers aren't those of the whole molecule. Whether a search finds such a form is partly chance, and can make similar precursors' binding differ by over 2 eV. The precursor's carbon has no sink in the model's main runs, so any that stays shuts the face, and limits the growth by assumption. A lack of deposition by the precursor alone, or a window's upper end, is therefore no sign that it's stable. In the other limit, if its carbon can also become graphite with no barrier, which may be too easy, the precursor alone first goes on depositing at 325 °C in rev-vdW-DF2. Only bare C atoms and chains become graphite, so any other fragments can jam the face, and delay that by over 100 K.", "rev-vdW-DF2": 598.0, "r²SCAN+rVV10": 648.0, "optB88-vdW": 623.0, "RPBE": 448.0}], "agreement": {"margin": 25.0, "all methods but RPBE": {"on_each_member's_sign": {"agree": 3, "disagree": 0}, "on_each_pair's_order": {"agree": 2, "disagree": 0, "too_close_to_tell": 1}}, "all methods": {"on_each_member's_sign": {"agree": 3, "disagree": 0}, "on_each_pair's_order": {"agree": 1, "disagree": 0, "too_close_to_tell": 2}}, "r²SCAN+rVV10 against rev-vdW-DF2": {"on_each_member's_sign": {"agree": 3, "disagree": 0}, "on_each_pair's_order": {"agree": 2, "disagree": 0, "too_close_to_tell": 1}, "mean_difference": 33.3, "mean_absolute_difference_as_percent_of_the_mean_size": 5.8, "mean_absolute_difference_in_changes_between_members_as_percent_of_their_mean_size": 20.0}, "optB88-vdW against rev-vdW-DF2": {"on_each_member's_sign": {"agree": 3, "disagree": 0}, "on_each_pair's_order": {"agree": 2, "disagree": 0, "too_close_to_tell": 1}, "mean_difference": 0.0, "mean_absolute_difference_as_percent_of_the_mean_size": 5.8, "mean_absolute_difference_in_changes_between_members_as_percent_of_their_mean_size": 60.0}, "RPBE against rev-vdW-DF2": {"on_each_member's_sign": {"agree": 2, "disagree": 0}, "on_each_pair's_order": {"agree": 0, "disagree": 0, "too_close_to_tell": 1}, "mean_difference": -87.5, "mean_absolute_difference_as_percent_of_the_mean_size": 16.0, "mean_absolute_difference_in_changes_between_members_as_percent_of_their_mean_size": 125.0}}}, {"quantity": "the width of the film's window of self-limited growth up to 400 °C, in K (25 for each temperature in it)", "methods_and_checks": ["Our own mean-field simulations of thermal ALD on one face of the film, every 25 °C from 50 to 650 °C, with rate constants from plane-wave DFT: rev-vdW-DF2's structures and vibrations, and each functional's single points. Doses are 10 Pa of the precursor for 2 s and 100 Pa of each co-reactant for 10 s. optB88-vdW is close kin to rev-vdW-DF2, and RPBE has no dispersion, which can give a molecule a false barrier to landing. The model has only the film's own surface and buries free carbon only where a quantity says so, so it can miss the decomposition that ends a real window. It assumes that by-products never return, so that an uphill cycle can run, that a dose of Si or B limits itself, and that just one layer of a compound film can react in a cycle, and mixes freely. It also assumes that H and a co-reactant's own species don't crowd the precursor's, though in DFT's layers they do. Many windows rest on that, so a note gives rev-vdW-DF2's value with shared crowding where it differs. Each cycle has its own list of steps, whose choice can change a carbon-bearing precursor's growth hundreds of times, and decide whether there is any. A full layer can jam, since a step's products need their whole size in it, which can give a false lack of growth. Growth can be very sensitive to those sizes: making one residue 7% smaller cut one cycle's a hundredfold, and giving fragments that differ only in H their own sizes, in place of one, moved some onsets by over 200 K, in several functionals alike. Growth counts as the film's where it's near its composition, the precursor doesn't go on depositing with its residues, and no one foreign solid stays favoured, with over one atom a nm² of its foreign elements on the face, through all the doses (in unlimited growth, the precursor's) of the last cycle, or of most of the last ones where they swing. One usually is after some dose, so a real film may be impure. Growth doesn't count as self-limited where a longer dose of the precursor, or of a co-reactant with Al or Zn, was found to raise the deposit steeply, to several layers. All four functionals put every checked deposition from a halide, a carbonyl or RuO4 too far uphill, by about half of its enthalpy's mean size, so a lack of growth, or etching, may be false even where they agree. This model missed our pass mark against published processes (70% of each outcome right, and temperatures within 50 K, better than guessing their median and 75% in order). So did an earlier version, whose cases guided its changes. It ran at its own doses, on flat faces, and is fitted to no case, but wasn't built blind to any. Growth counted, self-limited or not, at any temperature that the paper tried, unless one foreign solid stayed favoured. The figures are rev-vdW-DF2's. Its new cases are too few for a pass. Of 6 processes that grew the metal, it grew it in 3, but all of those are just old cases with one more dose. In 6 that grew an oxide or a nitride, it grew no metal, but nothing else either. For 7 precursors, its temperatures of decomposition were a mean 219 K from the published ones (42% of the absolute temperature; +162 K with its sign), or 120 K (23%; +40 K) if their carbon can become graphite, against 85 K for guessing their median. Many of the published ones are only upper bounds, and one is disputed. On the old cases, which are no test of the changes, it grew the metal in 19 of the 24 that did (RPBE in 4, and rev-vdW-DF2 in 2 if every adsorbate crowds every other), and wrongly in 3 of the 11 that didn't. It was off by 78 K (16%; +58 K) in 18 lowest reported temperatures of growth, against 47 K for guessing, and by 267 K (50%; +255 K) in 8 of decomposition, or 126 K (24%; +37 K) with graphite, against 86 K. Temperatures outside 50 to 650 °C count as those ends, and without graphite 9 of the 15 precursors didn't decompose below 650 °C. Most of the processes that grew the metal burn the ligands of Ru, Rh or Ir, and none confirms the model's growth from a chloride, or of a silicide or an aluminide. The model also missed our pass mark on published processes for Co, Cu, Ni, Pt, W and four nitrides, with no silicide or aluminide among them. They were listed beforehand, but the model was then changed after runs on closely related cycles, and a few weren't calculated. In rev-vdW-DF2 it grew the metal in 13 of 15 that did (7 if every adsorbate crowds every other, and 4 in RPBE), though two of those were only a Cu precursor's own decomposition. The count stayed at 13 until more of nitrogen's steps were added, which made it 14, but that came after these results had been seen, so the gain is no test. It grew the metal in just 2 of 12 more that had been set aside as poorer tests. It grew a conducting nitride in 2 of 10 that did, and only from 450 °C. Of 28 that gave an oxide, another nitride or nothing, it wrongly grew the conductor in 11 (4 with that crowding), and nothing in 14. With O₂ or O₃ as the only co-reactant, all 12 processes of Co, Cu, Ni and W really gave oxides, but it gave the metal in 7. It was off by a mean 122 K (23% of the absolute temperature; +89 K with its sign) in 11 lowest reported temperatures of growth, most of all on the nitrides, against 79 K for guessing their median. In 11 temperatures of decomposition, many only bounds and none on Cu or Ni, it was off by 264 K (51%; +264 K), or 135 K (26%; +84 K) with graphite, against 66 K. Those figures count as 650 °C the 2 that didn't grow below that, and the 7 that didn't decompose (1 with graphite)."], "members": [{"member": "Rh(100)", "note": "As the precursor lands, a ligand already lets go of much of its hold on the metal, so its binding includes that, and its first barriers aren't those of the whole molecule. Whether a search finds such a form is partly chance, and can make similar precursors' binding differ by over 2 eV. The precursor's carbon has no sink in the model's main runs, so any that stays shuts the face, and limits the growth by assumption. A lack of deposition by the precursor alone, or a window's upper end, is therefore no sign that it's stable. In the other limit, if its carbon can also become graphite with no barrier, which may be too easy, the precursor alone first goes on depositing at 225 °C in rev-vdW-DF2. Only bare C atoms and chains become graphite, so any other fragments can jam the face, and delay that by over 100 K. Near or below the simulated amounts of C* and N*, DFT's layers rebuild the face or react, so their saturation is unsure, and a real face may go on reacting.", "rev-vdW-DF2": 0.0, "r²SCAN+rVV10": 0.0, "optB88-vdW": 0.0, "RPBE": 0.0}, {"member": "Rh(111)", "note": "With shared crowding, 0 K. The precursor's own deposition leaves 0 K of rev-vdW-DF2's window if its carbon can also become graphite with no barrier. At 400 °C rev-vdW-DF2 favours solid C after Rh(C2H4)2Cp, by 0.85 eV an atom. The model keeps such atoms on top, for another dose to remove, so a real film may be less pure, or that solid. The precursor's carbon has no sink in the model's main runs, so any that stays shuts the face, and limits the growth by assumption. A lack of deposition by the precursor alone, or a window's upper end, is therefore no sign that it's stable. In the other limit, if its carbon can also become graphite with no barrier, which may be too easy, the precursor alone first goes on depositing at 350 °C in rev-vdW-DF2. Only bare C atoms and chains become graphite, so any other fragments can jam the face, and delay that by over 100 K. At 350 °C in rev-vdW-DF2 the cycles don't settle, but swing, and their mean is given. Such swings need the model's uniform layer, and may not be real.", "rev-vdW-DF2": 50.0, "r²SCAN+rVV10": 25.0, "optB88-vdW": 50.0, "RPBE": 0.0}, {"member": "Rh(211)", "note": "With shared crowding, 0 K. The precursor's own deposition leaves 0 K of rev-vdW-DF2's window if its carbon can also become graphite with no barrier. At 375 °C rev-vdW-DF2 favours solid C after Rh(C2H4)2Cp, by 0.98 eV an atom. The model keeps such atoms on top, for another dose to remove, so a real film may be less pure, or that solid. In the model all sites are alike, and each fragment and top has the best place that was found, so on this face every site can act as the step's edge, and the terraces have no paths of their own. As the precursor lands, a ligand already lets go of much of its hold on the metal, so its binding includes that, and its first barriers aren't those of the whole molecule. Whether a search finds such a form is partly chance, and can make similar precursors' binding differ by over 2 eV. The precursor's carbon has no sink in the model's main runs, so any that stays shuts the face, and limits the growth by assumption. A lack of deposition by the precursor alone, or a window's upper end, is therefore no sign that it's stable. In the other limit, if its carbon can also become graphite with no barrier, which may be too easy, the precursor alone first goes on depositing at 325 °C in rev-vdW-DF2. Only bare C atoms and chains become graphite, so any other fragments can jam the face, and delay that by over 100 K. At 325 °C in optB88-vdW the cycles don't settle, but swing, and their mean is given. Such swings need the model's uniform layer, and may not be real.", "rev-vdW-DF2": 75.0, "r²SCAN+rVV10": 25.0, "optB88-vdW": 75.0, "RPBE": 125.0}], "agreement": {"margin": 25.0, "all methods but RPBE": {"on_each_member's_sign": {"agree": 0, "disagree": 0, "too_close_to_tell": 3}, "on_each_pair's_order": {"agree": 0, "disagree": 0, "too_close_to_tell": 3}}, "all methods": {"on_each_member's_sign": {"agree": 0, "disagree": 0, "too_close_to_tell": 3}, "on_each_pair's_order": {"agree": 0, "disagree": 0, "too_close_to_tell": 3}}, "r²SCAN+rVV10 against rev-vdW-DF2": {"on_each_member's_sign": {"agree": 0, "disagree": 0, "too_close_to_tell": 3}, "on_each_pair's_order": {"agree": 0, "disagree": 0, "too_close_to_tell": 3}, "mean_difference": -25.0, "mean_absolute_difference_as_percent_of_the_mean_size": 60.0, "mean_absolute_difference_in_changes_between_members_as_percent_of_their_mean_size": 66.7}, "optB88-vdW against rev-vdW-DF2": {"on_each_member's_sign": {"agree": 2, "disagree": 0, "too_close_to_tell": 1}, "on_each_pair's_order": {"agree": 2, "disagree": 0, "too_close_to_tell": 1}, "mean_difference": 0.0, "mean_absolute_difference_as_percent_of_the_mean_size": 0.0, "mean_absolute_difference_in_changes_between_members_as_percent_of_their_mean_size": 0.0}, "RPBE against rev-vdW-DF2": {"on_each_member's_sign": {"agree": 1, "disagree": 0, "too_close_to_tell": 2}, "on_each_pair's_order": {"agree": 1, "disagree": 0, "too_close_to_tell": 2}, "mean_difference": 0.0, "mean_absolute_difference_as_percent_of_the_mean_size": 80.0, "mean_absolute_difference_in_changes_between_members_as_percent_of_their_mean_size": 133.3}}}]}